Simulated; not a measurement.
{"formula": "TaMnPt6", "space_group": "P4/mmm", "property": "magnetic ground state among collinear orders", "method": {"name": "r²SCAN", "program": "dft", "known_error": "On metals of V to Ni other than oxides and halides in our tests, it told rightly whether a magnet has a net moment or is an antiferromagnet in 82 of 96, made strong magnets' net moments 14% too large on average, and gave moments to 13 of 22 that have no magnetic order. Its competing phases and elements may have used any of our builds. Put on one zero, their energies agreed within 0.13 meV per atom in nine of ten, but about one magnetic run in fifty ended in another state."}, "notes": ["The moments are spins alone, and a site's is that within a sphere whose radius is about 0.4 of its atom's shortest bond.", "A label such as Pt2 counts that element's sites, in the structure's order.", "The values with spin–orbit coupling rest on a further run, with no atom moved and the spins started along c. All the others leave it out.", "Plain r²SCAN's moments in the antiferromagnetic metals that we tested were about right where the measured ones are large, but 1 to 2 μB too high where those are about 2 μB or less. Plain r²SCAN also gives moments, small or large, to many metals that have no magnetic order."], "caution": "Some of these results are doubtful; see the notes after them.", "values": {"magnetic_order": "antiferromagnetic", "kind_of_order_is_decided_in_this_method": true, "net_moment_μB_per_formula_unit": 0.0, "site_moments_μB": {"Mn": [4.26, -4.26], "Pt2": [0.03, -0.03]}, "with_spin_orbit": {"sizes_of_spin_moments_μB": {"Mn": 4.25}}, "without_it_on_the_same_k_points": {"sizes_of_spin_moments_μB": {"Mn": 4.26}}, "list_of_orders": [{"order": "the ground state's order (spins opposed in none of the Mn–Mn pairs at 3.92 Å and all at 5.59 Å)", "energy_meV_per_magnetic_atom": -13.0}, {"order": "parallel spins", "energy_meV_per_magnetic_atom": 0}, {"order": "spins opposed in none of the Mn–Mn pairs at 3.92 Å and half at 5.59 Å", "energy_meV_per_magnetic_atom": 3.4}, {"order": "spins opposed in all of the Mn–Mn pairs at 3.92 Å and all at 5.59 Å", "energy_meV_per_magnetic_atom": 13.4}]}, "structure": {"cell": {"a": 5.579, "c": 3.936}, "sites": [["Ta", "1a", 0, 0, 0], ["Mn", "1c", 0.5, 0.5, 0], ["Pt", "2f", 0, 0.5, 0], ["Pt", "4k", 0.2467, 0.2467, 0.5]], "relaxed_in": "r²SCAN", "starting_structure": "a guess, made by putting other elements into another crystal's structure, and relaxing or resizing it with learned potentials"}, "ground_state": {"method": "r²SCAN", "program": "dft", "energy_above_hull_meV_per_atom": 0}, "notes_on_the_results": {"notes": ["By their coarse meshes of k-points, the list's energies can be several meV off.", "Spins are parallel out to 3.94 Å, and opposed in all of the Mn–Mn pairs at 5.58 Å and in all at 6.83 Å. The spins form alternating (110) layers, 3.9 Å apart.", "This is the lowest state found from six collinear starts. The list's distances and energies, per Mn, are from rougher runs with fewer k-points, on the structure relaxed from parallel spins. With the two compared states relaxed and with the full k-points, this state lies 9.7 meV per Mn below parallel spins. The list leaves out further states, from +14.4 up."]}}